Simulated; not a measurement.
{"film": "amorphous Ga–Zn oxide (Ga:Zn = 5:1)", "defect": "a doubly ionised oxygen vacancy", "series": "Oxygen vacancies in whole cells of amorphous In–Ga–Zn oxides, from film to film", "method": "Plane-wave PAW DFT in our DFT code, at the one k-point (¼, ¼, ¼) and at the film's own fixed lattice. r²SCAN found the structures, with the middle of a smooth cutoff at 330 eV in the searches and then at 540 eV. HSE06, DD-PBE0 and HISS are single points at those structures, at 510 eV. DD-PBE0 has 1/ε∞ = 0.309 of exact exchange, by the film's calculated ε∞, and HISS is a double range-separated hybrid. An even number of electrons was relaxed without spin, and then tested for a lower magnetic state in r²SCAN, but not in the hybrids. \"HSE06, relaxed\" has each structure converged again in HSE06. The search alone was at the k-point (½, ½, ½). A site is named by the metals about its O in the perfect film. A vacancy's site is the O's place that is left over when all O are matched to those by the least movement. The vacancy was relaxed at every O, and again with each near O halfway into it. Further starts came from a learned potential, which relaxed nine hard shakes at every O, and annealed the 16 lowest sites for 16 ps at up to 900 K. The neutral vacancy was relaxed at every O and about the lowest ionised forms, with metals drawn together, but had no anneal of its own, which may raise the level. A neutral form counts only if it keeps its electrons, though one that gives them to the conduction band may lie lower. A minimum or a hop wasn't kept if its atoms that move over 0.5 Å (16 or more, for a neutral form) form a chain across the cell, and so join their own images. A glass can relax for good when it's disturbed. So at low or limiting minima the defect was undone and the film relaxed, and any gain of over 0.05 eV was added back there, and at each minimum that is nearer to that film than to the first. That test can miss a gain, so a low site may still owe some of its depth to one. It can also find a gain that a form hadn't taken, which puts that form too high. A vacancy's O was put back in its own place and in other holes, 24 of them for the lowest sites. Hops between those minima were then tried in rounds, the likeliest to carry the flow first, by nudged elastic bands, and each saddle was converged and relaxed down both sides. It gets the lesser of their gains, and lies no lower than either. A converged elastic band also joins its own ends, at its top, and a low one that failed to was run longer, with twice the images. A band can step over a narrow saddle or a gain, or pass through a minimum or a hop that spans the cell, and so may join its ends too low. A minimum's chain across the cell was counted from the first film. But once the search had ended, up to two refused minima of charge +2 were tested further, if they lay over 0.05 eV under the lowest and had no chain as counted from a film that had relaxed for good. Each was kept if it stayed that low after more tests for a gain, and also after allowing for its change against plain vacancies in a cell four times as large. A gain that those tests found was also added back at any kept minimum that is nearer to its film than to every earlier one. The long-range barrier is the top of the lowest way that was found from a site to its own periodic image, over the cell's lowest site, without the zero-point energy. The diffusivity D is that of one defect in equilibrium on the whole periodic network, as the mean of three axes. The search aims at the lowest way in any direction, so D is often that of one channel, which repeats from cell to cell. Rates are from harmonic transition-state theory with quantum modes and no thermal expansion, times Skodje and Truhlar's tunnelling factor for a parabolic barrier. A prefactor is one saddle's rate divided by exp(−barrier/kT), so it includes the zero-point energy, which the barrier leaves out. Every method's rate has r²SCAN's prefactor, in which any other mode within 15 cm⁻¹ of zero counts as 15. The modes are the whole cell's, at the search's settings. A site's share of the time includes its vibrations' free energy, and a rate from the lowest site counts only for that site's share. Only the sites and saddles that matter most were converged at 540 eV, and have their own hybrids and modes. The rest keep the search's energies, moved as those moved on average, though a hybrid can reorder them by a few tenths of an eV. A linear fit of ours, of the hybrids' energies to interatomic distances, then picked any further minima of charge +2 that a hybrid might put under the lowest, and up to three of those were converged too. One was passed over if it lay in another relaxed film, or if its own or a neighbour's undoing showed a gain in r²SCAN, or by that fit one of over half its depth in a hybrid. No value is the fit's. It also picked saddles to converge, where their assumed heights made a hybrid's way across seem too low or too high. A step's free energy is never taken as lower than that of either end. Where unconverged minima more than halved D in that way, the weightiest were converged too. A missed hop would make D too low, and a missed deeper site too high. A real film also has rarer and deeper sites than one cell, and other defects that trap, so fewer defects should move more slowly there. A formation energy has the Fermi level at the same method's conduction edge, with the atoms at rest, counts O from ½O₂ and H from ½H₂, and has Kumagai and Oba's correction for a charge's images, as the mean over the cell's converged structures at that charge. The level is the Fermi level at which the lowest forms that were found at the two charges tie, wherever they lie in the cell. It's counted from that edge, so one in the gap is negative. D is the vacancy's, as the net flow of O that it carries, and not a tracer's. D at the edge is for the Fermi level at the conduction edge, if the ionised vacancy freely becomes the cell's lowest neutral one, which is assumed not to move. That one's hops would raise it, and a lower neutral form would lower it. It leaves out the charge +1, and the change in vibrations between those two. In, Ga and Zn count as bonded to O within 2.65, 2.35 and 2.5 Å, and to H within 2.45, 2.2 and 2.25. A bond to O is broken or made if it passes that by 0.15 Å on both sides.", "film's_making": "The film is modelled by 8 cubic, periodic and stoichiometric cells of 174 atoms, with no surface and no hydrogen of their own. A learned potential cooled each from a melt, at 10 K/ps from 1,900 to 700 K, at no pressure. r²SCAN relaxed the cells to zero pressure, though a cube keeps a shear stress of about 1 GPa, and aged them: it put a vacancy (neutral, and +2) or a proton at each O, or a hydride beside each metal atom, relaxed, undid that and relaxed again, and kept any form that was over 0.04 eV lower with no O–O or metal–metal bond. A wider search can still find lower ones. A sputtered or ALD film isn't made so, and its structure may differ.", "known_errors": "An ionised vacancy's change fills much of so small a cell, so one cell's figures are rough. In six cells of different compositions, r²SCAN's search went on with more starts at every O, about 65% more hops and a longer anneal at 1,000 K. That found a lower way across in three, by 0.10 to 0.32 eV, and moved the barrier by 0.13 eV (root mean square; 9%) and D at 300 °C by 0.9 of a decade. In 12 cells the lowest site and the two weightiest saddles were converged again in a cell eight times as large, in r²SCAN at the lower cutoff and with no new search. The heights of 19 saddles moved by 0.27 eV (root mean square; 19% of the mean barrier), and by up to 0.8, while 5 didn't converge. None of those cells was of lowered density. A minimum that is nearer to several relaxed films than to the first takes the greatest of their gains, which may be too much. At the search's own sites every method takes r²SCAN's gain, which the lowest has in about a third of the cells. Some of a site's depth in a hybrid may be a gain of the film's that r²SCAN lacks. The remaining tests were of single hops in such films. At the full cutoff and with opposite finite differences, 12 hops' r²SCAN prefactors moved by 0.08 of a decade (root mean square; 20%), but the harmonic approximation itself wasn't tested. At the same structures, 31 r²SCAN barriers differed in VASP by 0.05 eV (root mean square; 6%). Against the RPA at the same structures, 36 barriers of defects with H were on average 12% lower in r²SCAN, and 7 to 8% in HSE06 and DD-PBE0, while HISS's scattered by 12%. For 24 of bare vacancies, the root mean square difference was 5% in HSE06 and DD-PBE0, 10% in r²SCAN and 14% in HISS.", "lab_check": "We found no measured barrier or rate that is known to be this defect's, so these values are unchecked. Models of films' anneals and transistors' drift that were built on like calculations have missed their tests against measurements.", "cell": {"name": "cell 8", "atoms": "Ga60 Zn12 O102", "side_Å": 12.8, "film's_density_g/cm³": 5.2, "defects_per_cm³": "5e+20"}, "search": "819 relaxations and 630 tried hops gave 540 minima and 278 saddles that were kept. Of those, 5 sites and 7 tops were converged at 540 eV and kept, which in r²SCAN at 300 °C have 99% of the defect's time and 83% of the resistance. The main ones are given.", "lowest_sites": [{"site": "O 138 (Ga4)", "film's_change": {"furthest_move": "Ga by 1.64 Å", "move_over_0.5_Å": "2 Ga, 4 O and 1 Zn", "bonds_broken": "3 Ga–O and 1 Zn–O", "bonds_made": "3 Ga–O and 1 Zn–O"}, "over_the_lowest_eV": {"r²SCAN": 0.0, "HSE06": 0.0, "DD-PBE0": 0.0, "HISS": 0.0, "HSE06, relaxed": 0.0}, "share_of_the_defect's_time_in_r²SCAN": {"100 °C": "100%", "400 °C": "89%"}}, {"site": "O 151 (Ga3)", "film's_change": {"furthest_move": "Ga by 0.94 Å", "move_over_0.5_Å": "2 Ga, 3 O and 1 Zn", "bonds_broken": "1 Ga–O and 2 Zn–O", "bonds_made": "1 Ga–O and 1 Zn–O"}, "over_the_lowest_eV": {"r²SCAN": 0.19, "HSE06": 0.16, "DD-PBE0": 0.12, "HISS": 0.1, "HSE06, relaxed": 0.16}, "share_of_the_defect's_time_in_r²SCAN": {"100 °C": "0%", "400 °C": "3%"}}], "lowest_way_across_in_r²SCAN": {"steps": 12, "sites": "O 126 (Ga2Zn), O 134 (Ga3), O 126 (Ga2Zn), O 134 (Ga3), O 151 (Ga3), O 129 (Ga3), O 162 (Ga2Zn), O 77 (Ga2Zn), O 126 (Ga2Zn)"}, "limiting_steps": [{"step": "O moves into the vacancy", "top": "a saddle", "sites": ["Ga2Zn", "Ga3"], "O_moves_Å": 1.56, "film's_change": {"furthest_move": "O by 1.56 Å", "move_over_0.5_Å": "5 O, 1 Ga and 2 Zn", "bonds_broken": "2 Ga–O and 2 Zn–O", "bonds_made": "3 Ga–O and 1 Zn–O"}, "moving_O's_metals": "Ga at 1.77 Å (4 O), Ga at 1.78 Å (4 O)", "atoms_within_3.5_Å_of_the_moving_O_xyz": "O 0.00 0.00 0.00; Ga -1.27 -0.46 -1.15; Ga -0.15 0.02 1.77; O 0.40 1.73 2.18; O -0.56 -0.86 -2.82; O -1.85 -0.43 2.38; O -2.44 -1.80 -0.65; O -2.73 0.71 -1.53; O 2.30 -0.94 -2.04; O 0.44 -1.29 2.94; Ga 2.93 -1.45 -0.47; Ga -0.43 3.08 1.16; O 3.43 0.08 0.38", "imaginary_wavenumber_cm⁻¹": 76, "over_the_lowest_site_eV": {"r²SCAN": 1.9, "HSE06": 1.91, "DD-PBE0": 1.9, "HISS": 1.9, "HSE06, relaxed": 1.91}, "prefactor_from_r²SCAN's_lowest_site_THz": {"100 °C": 7.6, "200 °C": 8.8, "300 °C": 9.6, "400 °C": 10.0}, "share_of_the_network's_resistance_in_r²SCAN": {"100 °C": "39%", "400 °C": "22%"}}, {"step": "O moves into the vacancy, with the top in another O's lesser move, which is the one given", "top": "a saddle", "sites": ["Ga2Zn", "Ga2Zn"], "O_moves_Å": 0.5, "film's_change": {"furthest_move": "O by 1.63 Å", "move_over_0.5_Å": "6 O, 1 Ga and 1 Zn", "bonds_broken": "5 Ga–O and 1 Zn–O", "bonds_made": "3 Ga–O and 2 Zn–O"}, "moving_O's_metals": "Ga at 1.84 Å (4 O), Zn at 1.98 Å (4 O), Zn at 2.18 Å (4 O)", "atoms_within_3.5_Å_of_the_moving_O_xyz": "O 0.00 0.00 0.00; Ga -0.37 1.48 -1.03; Zn 1.65 -1.06 -0.29; Zn -2.16 -0.26 0.04; Ga -0.63 0.58 2.39; O -2.13 1.12 1.50; O -2.27 1.59 -0.92; O 0.61 2.91 -0.42; O -0.61 -1.17 2.75; O 0.68 1.81 2.48; O -2.42 -1.85 -0.86; O 2.21 -0.56 -2.25; O -0.22 1.50 -2.84", "imaginary_wavenumber_cm⁻¹": 103, "over_the_lowest_site_eV": {"r²SCAN": 1.83, "HSE06": 1.81, "DD-PBE0": 1.8, "HISS": 1.84, "HSE06, relaxed": 1.82}, "prefactor_from_r²SCAN's_lowest_site_THz": {"100 °C": 0.37, "200 °C": 0.42, "300 °C": 0.46, "400 °C": 0.48}, "share_of_the_network's_resistance_in_r²SCAN": {"100 °C": "32%", "400 °C": "15%"}, "sets_the_barrier_in": ["r²SCAN", "HSE06", "DD-PBE0", "HSE06, relaxed"]}, {"step": "the film rearranges about the defect", "top": "a saddle", "sites": ["Ga2Zn"], "O_moves_Å": 1.05, "film's_change": {"furthest_move": "O by 1.05 Å", "move_over_0.5_Å": "3 O and 1 Zn", "bonds_broken": "1 Ga–O", "bonds_made": "1 Zn–O"}, "moving_O's_metals": "Ga at 1.83 Å (4 O), Ga at 1.86 Å (5 O), Zn at 2.46 Å (4 O)", "atoms_within_3.5_Å_of_the_moving_O_xyz": "O 0.00 0.00 0.00; Ga 1.73 0.07 -0.60; Ga -0.60 1.47 0.99; Zn 0.69 -2.20 0.86; Ga -1.91 1.04 -1.56; O -0.12 0.78 2.64; O -1.32 2.39 -0.48; O 2.34 -1.51 0.06; O 1.79 0.24 -2.42; O -2.46 0.85 1.62; O 2.67 1.58 -0.03; O -2.87 -0.48 -1.07; O -0.21 -3.17 -0.47; O -2.00 -1.70 2.05; O -1.09 0.53 -3.17; Ga 1.18 -0.37 3.18; Ga -3.25 -1.02 0.71", "imaginary_wavenumber_cm⁻¹": 89, "over_the_lowest_site_eV": {"r²SCAN": 1.9, "HSE06": 1.87, "DD-PBE0": 1.88, "HISS": 1.9, "HSE06, relaxed": 1.88}, "prefactor_from_r²SCAN's_lowest_site_THz": {"100 °C": 1.8, "200 °C": 2.0, "300 °C": 2.2, "400 °C": 2.3}, "share_of_the_network's_resistance_in_r²SCAN": {"100 °C": "20%", "400 °C": "31%"}}, {"step": "O moves into the vacancy", "top": "a saddle", "sites": ["Ga3", "Ga3"], "O_moves_Å": 1.86, "film's_change": {"furthest_move": "O by 1.86 Å", "move_over_0.5_Å": "5 O and 1 Zn", "bonds_broken": "2 Ga–O and 2 Zn–O", "bonds_made": "5 Ga–O and 1 Zn–O"}, "moving_O's_metals": "Ga at 1.83 Å (5 O), Ga at 1.94 Å (5 O)", "atoms_within_3.5_Å_of_the_moving_O_xyz": "O 0.00 0.00 0.00; Ga -1.42 -0.80 -0.85; Ga -0.89 1.72 -0.07; Ga 1.88 1.23 -1.39; Ga -1.67 -0.35 2.02; O -2.09 0.89 -1.35; O -1.39 1.47 1.76; O 0.73 2.48 -0.73; O -2.36 -1.38 0.70; O -0.77 -1.74 -2.36; O 1.96 -1.54 1.75; O 3.13 0.68 -0.06; O 1.99 -0.24 -2.53; Ga 3.19 -1.16 0.45", "imaginary_wavenumber_cm⁻¹": 147, "over_the_lowest_site_eV": {"r²SCAN": 1.59, "HSE06": 1.65, "DD-PBE0": 1.7, "HISS": 1.86, "HSE06, relaxed": 1.66}, "prefactor_from_r²SCAN's_lowest_site_THz": {"100 °C": 2.7, "200 °C": 2.6, "300 °C": 2.5, "400 °C": 2.4}, "share_of_the_network's_resistance_in_r²SCAN": {"100 °C": "0%", "400 °C": "0%"}, "sets_the_barrier_in": ["HISS"]}], "long-range_barrier_eV": {"r²SCAN": 1.83, "HSE06": 1.81, "DD-PBE0": 1.8, "HISS": 1.86, "HSE06, relaxed": 1.82}, "its_range_across_methods": {"eV": 0.06, "percent_of_their_mean": 3}, "that_barrier_plus_the_lowest_site's_formation_energy_eV": {"r²SCAN": 4.88, "HSE06": 5.16, "DD-PBE0": 6.3, "HISS": 6.22, "HSE06, relaxed": 5.2}, "plainly_relaxed_vacancies_over_the_lowest_site_in_r²SCAN_eV": {"least": 0.19, "median": 2.13}, "level_(+2/0)_between_the_lowest_forms,_from_the_conduction_edge_eV": {"r²SCAN": 0.07, "HSE06": -0.19, "DD-PBE0": -0.73, "HISS": -0.57, "HSE06, relaxed": -0.21}, "diffusivity": {"100 °C": {"log10_of_D_in_cm²/s": {"r²SCAN": -26.7, "HSE06": -26.6, "DD-PBE0": -26.5, "HISS": -26.8, "HSE06, relaxed": -26.6}, "range_in_decades": 0.4, "log10_of_D_at_the_edge": {"r²SCAN": -26.7, "HSE06": -31.7, "DD-PBE0": -46.1, "HISS": -42.1, "HSE06, relaxed": -32.2}}, "200 °C": {"log10_of_D_in_cm²/s": {"r²SCAN": -21.3, "HSE06": -21.2, "DD-PBE0": -21.2, "HSE06, relaxed": -21.3}, "range_in_decades": 0.3, "log10_of_D_at_the_edge": {"HSE06": -25.2, "DD-PBE0": -36.7, "HISS": -33.5, "HSE06, relaxed": -25.6}}, "300 °C": {"log10_of_D_in_cm²/s": {"r²SCAN": -17.8, "HSE06": -17.7, "DD-PBE0": -17.7, "HSE06, relaxed": -17.8}, "range_in_decades": 0.2}, "400 °C": {"log10_of_D_in_cm²/s": {"r²SCAN": -15.4, "HSE06": -15.3, "DD-PBE0": -15.3, "HISS": -15.5, "HSE06, relaxed": -15.3}, "range_in_decades": 0.2, "log10_of_D_at_the_edge": {"r²SCAN": -15.4, "HSE06": -18.1, "DD-PBE0": -26.1, "HISS": -23.9, "HSE06, relaxed": -18.4}}}, "Arrhenius_fit_of_D": {"activation_energy_eV": {"r²SCAN": 1.88, "HSE06": 1.87, "DD-PBE0": 1.85, "HISS": 1.88, "HSE06, relaxed": 1.87}, "log10_of_D0_in_cm²/s": {"r²SCAN": -1.3, "HSE06": -1.3, "DD-PBE0": -1.4, "HISS": -1.4, "HSE06, relaxed": -1.3}}, "notes": ["The defect was undone at 38 minima of charge +2, and gains of up to 0.35 eV were added back at 10 of all 540."], "run_times": ["rough r²SCAN relaxations of a search, in our DFT code, 92 runs (174 atoms): 62 to 3,056 s each on 4 vCPUs (AMD EPYC, Intel Xeon).", "rough r²SCAN searches for saddles, from guesses or nudged elastic bands, with their descents, in our DFT code, 360 runs (173 atoms): 103 to 8,740 s each on 4 vCPUs (AMD EPYC, Intel Xeon).", "rough r²SCAN searches for saddles, from guesses or nudged elastic bands, with their descents, in our DFT code, 135 runs (173 atoms): 72 to 1,651 s each on 8 vCPUs (AMD EPYC, AMD EPYC 9755, Intel Xeon).", "rough r²SCAN relaxations of a search, in our DFT code, 34 runs (174 atoms): 51 to 510 s each on 8 vCPUs (AMD EPYC, AMD EPYC 9755, Intel Xeon).", "rough r²SCAN searches for saddles, from guesses or nudged elastic bands, with their descents, in our DFT code, 135 runs (173 atoms): 11 to 72 s each on one H100.", "rough r²SCAN relaxations of a search, in our DFT code, 29 runs (174 atoms): 9 to 50 s each on one H100.", "r²SCAN relaxation and single point, in our DFT code, 5 runs (173 atoms): 12 to 13 s each on one H100.", "single points in HSE06, DD-PBE0, HISS, with the search for lower states, in our DFT code, 12 runs (173 atoms): 36 to 75 s each on one H100.", "HSE06 relaxation and single point, in our DFT code, 5 runs (173 atoms): 20 to 26 s each on one H100.", "the whole cell's rough r²SCAN force constants, by finite differences, in our DFT code, 12 runs (173 atoms): 113 to 149 s each on one H100.", "r²SCAN saddle search and single point, in our DFT code, 7 runs (173 atoms): 13 to 14 s each on one H100.", "HSE06 saddle search and single point, in our DFT code, 7 runs (173 atoms): 26 to 34 s each on one H100.", "the molecule O₂ in each method, in our DFT code (2 atoms): 44 s on one H200."]}